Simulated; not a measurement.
{"property": "how strain changes a point defect's energies", "host": "monoclinic HfO2", "formula": "HfO2", "defect": "Sn on a site of Hf paired with an interstitial Cu", "symbol": "Sn_Hf–Cu_i", "method": "Plane-wave PAW DFT, in a supercell of 144 sites with one k-point away from Γ, Gaussian smearing of 0.01 eV and no symmetry, at 0 K and without vibrations, dispersion or spin–orbit coupling. Each charge starts from its own lowest site, structure and spin, which a search of many sites, rebonded shapes and random moves had found in r²SCAN and HSE06, without strain and with an older build. HSE06 relaxed the atoms to 0.005 eV/Å without strain, and to 0.01 at each strain of the series. DD-r²SCAN and r²SCAN each moved the atoms again, without strain. Each method has its own lattice and elastic constants, and its cutoff's middle is 510 eV in HSE06, 570 eV in DD-r²SCAN and 570 eV in r²SCAN. DD-r²SCAN is a dielectric-dependent global hybrid on r²SCAN, whose 22.0% of exact exchange is the inverse of r²SCAN's optical permittivity. Each relaxed cell was searched for lower electronic states, with an open shell's net spin held. A strained one starts from the unstrained structure and magnetic order, so another form may come lower under strain. Dipoles come from the stress less the perfect supercell's, averaged over the defect's own symmetry. Charged formation energies have Kumagai and Oba's correction, with r²SCAN's static permittivity and its slope in the strain. Their dipoles take the band edge's own slope, in place of the program's estimated offset.", "known_error": "Against measurements, and as a share of their mean size, HSE06 missed the volumes of 12 dopants in Si, Ge, GaAs and diamond by 20% on average, the pressure shifts of 16 levels in Si, Ge, GaAs and InP by 19%, and the traceless dipoles of 6 defects in Si and diamond by 26%, with every clear sign right. Most of those levels' shifts are largely the band's own. No other host was checked, and so no oxide or nitride.", "definitions": "Strain and stress are positive in tension. The conventional cell's a lies along x and its b in the plane of x and y, and tensors are listed as xx, yy, zz, yz, xz and xy. The elastic dipole is minus the formation energy's slope in the strain, with the atoms' chemical potentials fixed. The relaxation volume is that energy's slope in the pressure, where 1 Å³ is 6.24 meV/GPa. It's the crystal's change of volume at a fixed number of sites. An atom's listed neighbours are only its nearest, and may leave out bonds that are over about a tenth longer. A charged defect's values depend on where its electrons go, and have the Fermi level tied to the valence band's top unless they name the conduction band. Where a strain splits either edge, dipoles and slopes take its mean, while the series takes the highest valence state and the lowest conduction one. Under biaxial strain the crystal is a film on the named plane with a free face, and under uniaxial stress a bar along the named direction with free sides, both by linear elasticity. The values hold only for the printed form and its copies under the host's symmetry. Any form on an unlike site or along an unlike bond wasn't strained, though it can lie close in energy and have slopes of the other sign.", "notes": ["By the search it can also take the charge -3 and +3, at which it wasn't strained.", "All the methods share a supercell and k-point that needn't have the host's symmetry. Where an unpaired electron has nearly equal orbitals to choose from, that can pick one or turn the dipole."], "host_crystal": {"space_group": "P2_1/c", "a_b_c_Å": {"HSE06": [5.127, 5.174, 5.302], "DD-r²SCAN": [5.102, 5.164, 5.274], "r²SCAN": [5.113, 5.182, 5.295]}, "β_in_HSE06_degrees": 99.6, "volume_per_atom_Å3": {"HSE06": 11.56, "DD-r²SCAN": 11.42, "r²SCAN": 11.53}, "bulk_modulus_GPa": {"HSE06": 209, "DD-r²SCAN": 202, "r²SCAN": 195}, "elastic_constants_in_HSE06_GPa": {"C11": 358, "C12": 180, "C13": 107, "C15": 45, "C22": 421, "C23": 174, "C25": -9, "C33": 305, "C35": 2, "C44": 97, "C46": -11, "C55": 101, "C66": 141}, "band_gap_eV": {"HSE06": 5.72, "DD-r²SCAN": 6.59, "r²SCAN": 4.59}, "gap_under_pressure_meV_per_GPa": {"HSE06": 0.4, "DD-r²SCAN": 7.8, "r²SCAN": 5.4}, "dipole_to_add_per_unit_charge_for_the_conduction_band_in_HSE06_eV": [0.9, 1.7, -2.1, 0.0, -2.7, 0.0]}, "states": [{"charge": 2, "net_spin_μB": 1, "structure_in_HSE06": {"point_group_within_0.04_Å": "1", "in_words": "One Sn has 6 O at 2.03 to 2.17 Å, 1 O at 2.37 Å and 1 Cu at 2.53 Å, and lies 0.28 Å from a site of Hf, which in the perfect crystal has 7 neighbours at a mean 2.15 Å. One Cu lies between the sites, with 4 O at 1.90 to 1.93 Å, 1 Sn at 2.53 Å and 1 Hf at 2.56 Å. The largest moments, in μB, are 0.65 on Cu.", "nearest_atoms_Å": ["Sn -0.92 0.11 0.88", "Cu 0.90 -0.09 -0.86", "O 0.93 0.75 -2.58", "O 1.44 -1.73 -1.66", "O 0.96 -0.91 0.88", "O 0.41 1.55 -0.04", "O -2.38 1.26 1.69", "O -1.86 -1.41 1.92", "O -0.02 0.79 2.59", "O -1.39 -1.26 -0.67", "O -1.90 1.23 -0.97", "Hf 2.84 -0.30 -2.52"]}, "Bader_charges_and_volumes_in_HSE06": "Sn +2.59 e and 9.4 Å³; Cu +1.11 e and 8.6 Å³; the perfect host's Hf +2.77 e and 9.8 Å³; the perfect host's O -1.39 e and 12.5 Å³", "elastic_dipole_eV": {"HSE06": [6.6, 10.7, 10.0, -0.2, -3.4, -4.2], "DD-r²SCAN": [5.2, 10.5, 7.9, -0.3, -3.4, -4.5], "r²SCAN": [6.7, 11.0, 8.5, -0.2, -3.1, -3.5]}, "relaxation_volume_Å3": {"HSE06": 7.1, "DD-r²SCAN": 6.1, "r²SCAN": 7.1}, "relaxation_volume_with_the_Fermi_level_at_the_conduction_band_Å3": {"HSE06": 7.3, "DD-r²SCAN": 8.6, "r²SCAN": 8.8}, "slopes_of_the_formation_energy": {"meV_per_%_of_biaxial_strain": {"(0 0 1)": {"HSE06": -93, "DD-r²SCAN": -91, "r²SCAN": -106}}, "meV_per_%_of_strain_under_uniaxial_stress": {"[1 0 0]": {"HSE06": -28, "DD-r²SCAN": -21, "r²SCAN": -32}}}}, {"charge": 1, "net_spin_μB": 0, "structure_in_HSE06": {"point_group_within_0.1_Å": "1", "in_words": "One Sn has 6 O at 2.04 to 2.18 Å and 1 Cu at 2.54 Å, and lies 0.23 Å from a site of Hf, which in the perfect crystal has 7 neighbours at a mean 2.15 Å. One Cu lies between the sites, with 3 O at 1.94 to 2.01 Å, 1 Sn at 2.54 Å and 2 Hf at 2.68 to 2.76 Å.", "nearest_atoms_Å": ["Sn -0.51 0.24 1.13", "Cu 0.52 -0.22 -1.15", "O 1.21 1.00 -2.49", "O -1.15 -1.10 -0.47", "O 1.73 -1.74 -1.50", "O 0.28 0.94 2.88", "O 1.23 -0.85 1.20", "O -2.06 1.37 1.88", "O 0.62 1.71 0.18", "O -1.58 -1.27 2.13", "Hf 2.97 -0.16 -2.21", "Hf -0.05 -2.85 -1.76"]}, "Bader_charges_and_volumes_in_HSE06": "Sn +2.58 e and 9.4 Å³; Cu +0.63 e and 9.8 Å³", "elastic_dipole_eV": {"HSE06": [6.5, 9.7, 11.8, 0.5, 0.3, -3.8], "DD-r²SCAN": [5.5, 9.6, 9.9, 0.7, 0.0, -3.7], "r²SCAN": [6.3, 10.9, 10.0, 1.1, 0.3, -3.4]}, "relaxation_volume_Å3": {"HSE06": 7.2, "DD-r²SCAN": 6.4, "r²SCAN": 6.9}, "relaxation_volume_with_the_Fermi_level_at_the_conduction_band_Å3": {"HSE06": 7.2, "DD-r²SCAN": 7.6, "r²SCAN": 7.8}, "slopes_of_the_formation_energy": {"meV_per_%_of_biaxial_strain": {"(0 0 1)": {"HSE06": -53, "DD-r²SCAN": -57, "r²SCAN": -76}}, "meV_per_%_of_strain_under_uniaxial_stress": {"[1 0 0]": {"HSE06": -11, "DD-r²SCAN": -9, "r²SCAN": -9}}}}, {"charge": -1, "net_spin_μB": 0, "structure_in_HSE06": {"point_group_within_0.1_Å": "1", "in_words": "One Cu lies between the sites, with 3 O at 1.97 to 2.09 Å, 1 Sn at 2.42 Å and 2 Hf at 2.72 to 2.77 Å. One Sn has 1 O at 2.07 Å, 4 O at 2.23 to 2.36 Å and 1 Cu at 2.42 Å, and lies 0.23 Å from a site of Hf, which in the perfect crystal has 7 neighbours at a mean 2.15 Å. The host's other largest moves are O by 0.38 Å and O by 0.33 Å.", "nearest_atoms_Å": ["Sn 0.44 -0.28 -1.10", "Cu -0.42 0.28 1.09", "O -1.18 -0.93 2.46", "O -1.72 1.75 1.51", "O -0.30 -0.92 -2.92", "O 1.30 1.44 0.81", "O -0.66 -2.00 -0.19", "O -1.44 0.92 -1.27", "O 2.17 -1.46 -1.99", "O 1.71 1.41 -2.14", "O 1.80 -1.47 0.95", "Hf 0.08 2.86 1.79", "Hf -2.95 0.19 2.21"]}, "Bader_charges_and_volumes_in_HSE06": "Cu +0.53 e and 10.5 Å³; Sn +1.61 e and 13.9 Å³", "elastic_dipole_eV": {"HSE06": [27.9, 26.7, 20.8, 1.5, 1.4, -0.3], "DD-r²SCAN": [29.0, 27.4, 21.9, 1.7, 1.9, -0.4], "r²SCAN": [27.9, 26.4, 20.7, 1.7, 1.9, -0.5]}, "relaxation_volume_Å3": {"HSE06": 18.6, "DD-r²SCAN": 19.6, "r²SCAN": 19.4}, "relaxation_volume_with_the_Fermi_level_at_the_conduction_band_Å3": {"HSE06": 18.5, "DD-r²SCAN": 18.4, "r²SCAN": 18.5}, "slopes_of_the_formation_energy": {"meV_per_%_of_biaxial_strain": {"(0 0 1)": {"HSE06": -350, "DD-r²SCAN": -349, "r²SCAN": -340}}, "meV_per_%_of_strain_under_uniaxial_stress": {"[1 0 0]": {"HSE06": -144, "DD-r²SCAN": -155, "r²SCAN": -146}}}}], "levels": [{"transition": "(+2/+1)", "above_the_valence_band_eV": {"HSE06": 2.46, "DD-r²SCAN": 3.07, "r²SCAN": 1.72}, "growth_of_its_distance_from_the_valence_band_meV_per_GPa": {"HSE06": 0, "DD-r²SCAN": 1, "r²SCAN": -1}, "growth_of_its_distance_from_the_conduction_band_meV_per_GPa": {"HSE06": 0, "DD-r²SCAN": 6, "r²SCAN": 7}}, {"transition": "(+1/-1)", "above_the_valence_band_eV": {"HSE06": 4.13, "DD-r²SCAN": 4.77, "r²SCAN": 3.4}, "growth_of_its_distance_from_the_valence_band_meV_per_GPa": {"HSE06": 36, "DD-r²SCAN": 41, "r²SCAN": 39}, "growth_of_its_distance_from_the_conduction_band_meV_per_GPa": {"HSE06": -35, "DD-r²SCAN": -34, "r²SCAN": -34}}], "agreement_of_the_methods": "Each of the defect's volumes and slopes has 3 methods. Of the 15 that aren't close to zero, they agree on every sign, and their range is a median 14% of the largest size. They agree on the order of the charges' volumes.", "series_in_HSE06": {"hydrostatic_pressure": {"volume_change_%": [-1.5, 0.0, 1.5], "pressure_GPa": [3.05, 0.0, -3.16], "band_gap_eV": [5.732, 5.718, 5.723], "charge_+2": {"change_in_formation_energy_meV": [125, 0, -157], "the_same_at_the_conduction_band_meV": [153, 0, -147], "mean_distance_from_Sn_to_its_6_nearest_O_Å": [2.093, 2.097, 2.099], "mean_distance_from_Cu_to_its_4_nearest_O_Å": [1.905, 1.909, 1.914]}, "charge_+1": {"change_in_formation_energy_meV": [125, 0, -152], "the_same_at_the_conduction_band_meV": [139, 0, -147], "mean_distance_from_Sn_to_its_6_nearest_O_Å": [2.088, 2.086, 2.088], "mean_distance_from_Cu_to_its_3_nearest_O_Å": [1.973, 1.976, 1.984]}, "charge_-1": {"change_in_formation_energy_meV": [369, 0, -358], "mean_distance_from_Cu_to_its_3_nearest_O_Å": [2.017, 2.024, 2.032], "mean_distance_from_Sn_to_its_4_nearest_O_Å": [2.195, 2.204, 2.216]}, "(+2/+1)_above_the_valence_band_eV": [2.459, 2.459, 2.464], "(+1/-1)_above_the_valence_band_eV": [4.25, 4.128, 4.024]}, "biaxial_strain_on_(0 0 1)": {"strain_%": [-2.0, -1.0, 0.0, 1.0, 2.0], "stress_GPa": [-8.91, -4.41, 0.0, 4.24, 8.28], "volume_change_per_unit_strain": 1.08, "band_gap_eV": [5.882, 5.782, 5.718, 5.67, 5.63], "rise_of_the_valence_top_beyond_its_mean_slope_meV": [-37, -8, 0, -7, -28], "charge_+2": {"change_in_formation_energy_meV": [134, 81, 0, -103, -225], "the_same_at_the_conduction_band_meV": [462, 208, 0, -199, -401], "mean_distance_from_Sn_to_its_6_nearest_O_Å": [2.069, 2.083, 2.097, 2.11, 2.123], "mean_distance_from_Cu_to_its_4_nearest_O_Å": [1.912, 1.91, 1.909, 1.908, 1.908]}, "charge_+1": {"change_in_formation_energy_meV": [63, 43, 0, -66, -153], "the_same_at_the_conduction_band_meV": [227, 107, 0, -114, -241], "mean_distance_from_Sn_to_its_6_nearest_O_Å": [2.062, 2.074, 2.086, 2.099, 2.114], "mean_distance_from_Cu_to_its_3_nearest_O_Å": [1.982, 1.98, 1.976, 1.976, 1.981]}, "charge_-1": {"change_in_formation_energy_meV": [641, 347, 0, -351, -703], "mean_distance_from_Cu_to_its_3_nearest_O_Å": [2.04, 2.018, 2.024, 2.032, 2.044], "mean_distance_from_Sn_to_its_4_nearest_O_Å": [2.227, 2.199, 2.204, 2.213, 2.222]}, "(+2/+1)_above_the_valence_band_eV": [2.388, 2.421, 2.459, 2.496, 2.531], "(+1/-1)_above_the_valence_band_eV": [4.417, 4.28, 4.128, 3.985, 3.852]}, "uniaxial_stress_along_[1 0 0]": {"strain_%": [-1.0, 0.0, 1.0], "stress_GPa": [-2.48, 0.0, 2.59], "volume_change_per_unit_strain": 0.49, "band_gap_eV": [5.737, 5.718, 5.7], "charge_+2": {"change_in_formation_energy_meV": [27, 0, -32], "the_same_at_the_conduction_band_meV": [64, 0, -68], "mean_distance_from_Sn_to_its_6_nearest_O_Å": [2.094, 2.097, 2.1], "mean_distance_from_Cu_to_its_4_nearest_O_Å": [1.911, 1.909, 1.907]}, "charge_+1": {"change_in_formation_energy_meV": [11, 0, -12], "the_same_at_the_conduction_band_meV": [30, 0, -30], "mean_distance_from_Sn_to_its_6_nearest_O_Å": [2.086, 2.086, 2.087], "mean_distance_from_Cu_to_its_3_nearest_O_Å": [1.968, 1.976, 1.985]}, "charge_-1": {"change_in_formation_energy_meV": [142, 0, -146], "mean_distance_from_Cu_to_its_3_nearest_O_Å": [2.016, 2.024, 2.033], "mean_distance_from_Sn_to_its_4_nearest_O_Å": [2.198, 2.204, 2.211]}, "(+2/+1)_above_the_valence_band_eV": [2.444, 2.459, 2.479], "(+1/-1)_above_the_valence_band_eV": [4.193, 4.128, 4.061]}}, "run_times": ["HSE06 relaxation and search for lower states of the perfect supercell, in the DFT code (144 atoms): 42 s on one H200.", "HSE06 relaxation and search for lower states, in the DFT code, 3 runs (145 atoms): 40 to 49 s each on one H100.", "HSE06 relaxations and searches for lower states under strain of the perfect supercell, in the DFT code, 2 runs (144 atoms): 76 to 92 s each on one H200.", "HSE06 relaxations and searches for lower states under strain of the perfect supercell, in the DFT code (144 atoms): 138 s on one H100.", "HSE06 relaxations and searches for lower states under strain, in the DFT code, 3 runs (145 atoms): 263 to 326 s each on one H100.", "DD-r²SCAN relaxation and search for lower states of the perfect supercell, in the DFT code (144 atoms): 56 s on one H200.", "DD-r²SCAN relaxation and search for lower states, in the DFT code, 3 runs (145 atoms): 53 to 66 s each on one H100.", "r²SCAN relaxation and search for lower states of the perfect supercell, in the DFT code (144 atoms): 178 s on 16 vCPUs (AMD EPYC).", "r²SCAN relaxation and search for lower states, in the DFT code, 3 runs (145 atoms): 240 to 364 s each on 16 vCPUs (AMD EPYC 9755, Intel Xeon)."]}